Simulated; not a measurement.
{"capacitor": "A film of wurtzite Al₀.₆₇Sc₀.₃₃N (0001), 8 cation planes thick, at the polar bulk's lattice, between Mo(110) electrodes, polarised upwards, with one N moved from the film's outermost layer into the electrode at the top face", "model": "It's a periodic stack at 0 K, which starts as one domain with abrupt, coherent interfaces, though the search may move their outermost anions. One slab of the electrode joins the film's top to the next image's bottom, which shorts the capacitor. The cell's area is 82.9 Å², each plane has 9 of the film's cations, and the electrodes are strained onto it. The alloy is one ordered arrangement, with the same composition in every layer, and its rarer cations in zigzag chains of neighbours across the film, so its gap can differ from a random alloy's. Unless a change is named, the film starts stoichiometric, in whole bilayers. Polarisation is counted from the flat, layered form's, so it points to the metal-polar face.", "method": "Plane-wave PAW DFT in VASP 6.6.1 at 520 eV, with 3 irreducible k-points, Gaussian smearing of 0.15 eV and no spin. For each face the learned potential PET-MAD proposed structures, from a basin-hopping search of the registry and the outermost atoms' places, at one orientation of the electrode. Where it found several low ones, they were ranked by three DFT steps each, in a film of 6 cation planes whose middle was held as in the bulk. The whole stack's atoms and its third cell vector were then relaxed in r²SCAN+rVV10, with PET-MAD proposing the steps. Every other method is a single point on that structure. In that relaxed stack PET-MAD tried 9 anions to take and 24 places for the atom. After three DFT steps its best starts had 0.07 eV and 0.00 eV over the one that was relaxed in r²SCAN+rVV10, as a neutral cell. The defect repeats every 83 Å² (1.2×10¹⁴ cm⁻²), with its nearest image 5.6 Å away. A defect can trade electrons with the electrodes, and a charged one is then a sheet of charge, which can cost more than a dilute one would. No atom enters or leaves the cell. Where atoms took each other's sites, the defect is given where it ended. The emptied site is carried with the cation planes beside it. The bands' shifts are those of the electrostatic potential at the cations. A barrier is the distance from the Fermi level to the film's band edge, extrapolated to its outermost cations along the straight line of the electrostatic potential at its middle's atoms, whose slope is the field. In a polar (001) fluorite that line is fitted with a tail from each face, which falls to 31% a plane, so its field is the one that the middle would have without the faces' distortions. r²SCAN+rVV10's edges are those of a crystal that repeats the film's middle, on a Γ-centred mesh and without spin–orbit coupling. A layer's offset is null where it lacks a fifth or more of the bulk's anions.", "known_errors": "These energies have no measured values to be checked against. Faces of nearly the same energy can have very different barriers, and the search can miss a lower one. Between HfO₂, Hf₀.₅Zr₀.₅O₂ and ZrO₂ on one electrode, beyond the usual shift between those films, 30% of the barriers differed by over 0.25 eV (14% of their mean), and the worst by 2.5 eV, which can reverse the change on switching. So such a difference may come from the face that was found, and not from the film or electrode.", "numerical_checks": "The relaxation took 5 DFT points, and left a largest force of 0.021 eV/Å. A single point with spin ended with no moment over 0.05 µB.", "the_film's_bulk": {"lattice": "stress-free", "atoms_in_its_cell": 12, "that_cell's_r²SCAN+rVV10_edges_A": [5.636, 5.657, 4.96], "angles_deg": [90.0, 90.0, 119.9], "gaps_eV": {"r²SCAN+rVV10": 3.28, "PBEsol": 2.8, "LDA": 2.75, "RPBE": 2.94, "TASK": 3.93, "HSE06": 4.2}, "the_polar_phase's_r²SCAN+rVV10_polarisation_across_the_film_uC_per_cm2": 106.3, "its_PBEsol_optical_permittivity": 5.7}, "the_electrodes": {"crystal": "bcc Mo", "face": "Mo(110)", "r²SCAN+rVV10_bulk_a_b_c_A": [3.14, 3.14, 3.14], "principal_strains_to_fit_the_film_percent": [3.6, -4.3], "atomic_planes": 5, "atoms_in_its_first_plane": {"Mo": 12}}, "energy_to_make_it_eV": {"r²SCAN+rVV10": 2.12, "PBEsol": 1.52, "LDA": 1.49, "RPBE": 1.87, "the_methods_agree_in_sign": "yes", "PBEsol_on_a_finer_k-mesh": 1.51}, "without_the_defect": {"outcome": "It stays polar, with 103% of the bulk's polarisation across its middle.", "r²SCAN+rVV10_barriers_at_the_bottom_and_top_eV": {"for_electrons": [1.06, 1.43], "for_holes": [2.29, 1.92]}, "r²SCAN+rVV10_upward_field_MV_per_cm": 2.1}, "r²SCAN+rVV10_surroundings": {"the_emptied_site": {"height_above_the_bottom_cation_plane_A": 16.9, "its_nearest_atoms_before_A": "Al 1.89; Al 1.89; Sc 2.09; Sc 2.14", "and_after_A": "Al 2.05; Al 2.05; Sc 2.33; Sc 2.35"}, "the_moved_or_added_atom": {"height_above_the_bottom_cation_plane_A": 20.92, "its_nearest_atoms_A": "Mo 2.02; Mo 2.08; Mo 2.10; Mo 2.17; Mo 2.18; Mo 2.20", "Bader_charge_e": -1.35, "depth_past_the_electrode's_first_plane_of_metal_A": 0.91}, "electrons_that_the_electrode's_own_atoms_gain_at_the_bottom_and_top_by_Bader": [0.04, -1.22], "cation_planes_from_the_bottom": {"height_A": [0.0, 2.47, 4.96, 7.44, 9.93, 12.41, 14.9, 17.5], "cations'_offset_above_their_layer's_anions_A": [0.53, 0.5, 0.51, 0.51, 0.51, 0.51, 0.51, 0.6], "that_offset_in_the_bulk_A": [0.5, 0.5, 0.5, 0.5, 0.5, 0.5, 0.5, 0.5], "states_at_the_Fermi_level_per_eV_and_cation": [0.043, 0.0048, 0.00062, 0.00012, 0.00044, 0.0017, 0.016, 0.075], "cations'_mean_Bader_charge_e": [2.18, 2.23, 2.23, 2.23, 2.23, 2.23, 2.22, 1.83], "that_offset_without_the_defect_A": [0.54, 0.51, 0.52, 0.52, 0.52, 0.52, 0.52, 0.55], "the_defect's_shift_of_the_bands_against_the_Fermi_level_eV": [-0.01, -0.04, -0.08, -0.13, -0.17, -0.2, -0.26, -0.22]}}, "r²SCAN+rVV10_structure": {"formula": "Sc24N72Al48Mo60", "cell_A": [[5.636, 0.0, 0.0], [-2.818, 14.715, 0.0], [-2.204, -0.24, 31.473]], "only_these_atoms_are_printed": "those within 4.5 Å of the defect", "the_emptied_site_x_y_z_A": [2.51, 4.9, 16.9], "atoms_x_y_z_A": "N 1.69 6.67 14.29; N 1.70 3.09 14.31; N -0.88 4.87 14.41; Sc 2.68 4.88 14.58; Al -0.10 6.54 14.89; Al -0.08 3.21 14.92; Al 2.73 8.09 14.93; Al 2.75 1.68 14.99; N -0.06 6.62 16.74; N 0.00 3.10 16.78; N 2.79 7.91 16.81; N 2.83 1.85 16.88; N -0.19 9.76 17.13; Sc 2.00 9.81 17.34; Al -1.08 8.03 17.46; Al -0.98 11.51 17.49; Sc -0.85 4.84 17.51; Al 1.83 13.03 17.51; Al 4.62 1.69 17.53; Al 1.62 6.62 17.57; Al 1.69 3.17 17.63; Mo -0.10 9.72 19.41; Mo 1.38 4.95 19.84; Mo 2.23 7.39 20.06; Mo 3.20 2.48 20.07; Mo -0.60 7.36 20.09; Mo -1.61 12.37 20.11; Mo 1.17 12.34 20.12; Mo 3.03 9.88 20.14; Mo 4.11 4.96 20.18; N 1.06 10.40 20.92; Mo -0.59 11.08 22.20; Mo 1.25 8.67 22.23; Mo -1.55 8.63 22.24; Mo 0.39 6.19 22.27; Mo -2.49 13.60 22.28; Mo 0.38 13.58 22.28; Mo 2.33 11.17 22.38; Mo 3.18 9.89 24.48; Mo 0.33 9.88 24.48; Mo 1.25 12.35 24.50"}, "run_times": ["r²SCAN+rVV10 relaxation of the film's bulk crystal in VASP (12 atoms): 1,844 s on 32 vCPUs (AMD EPYC).", "r²SCAN+rVV10, PBEsol, LDA, RPBE, TASK band edges of the film's bulk crystal in VASP (12 atoms): 82 s on 32 vCPUs (Intel Xeon).", "HSE06 band edges of the film's bulk crystal in VASP (12 atoms): 927 s on 32 vCPUs (AMD EPYC).", "r²SCAN+rVV10 Berry phases and PBEsol optical permittivity of the film's bulk crystal in VASP (12 atoms): 672 s on 32 vCPUs (AMD EPYC).", "r²SCAN+rVV10 relaxation of an electrode's bulk crystal in VASP (2 atoms): 164 s on 16 vCPUs (AMD EPYC).", "search for an interface's structure with the learned potential PET-MAD, 2 runs (132 atoms): 606 to 781 s each on 32 vCPUs (AMD EPYC).", "first relaxation of a capacitor with the learned potential PET-MAD, 8 runs (168 to 204 atoms): 15 to 27 s each on 8 vCPUs (AMD EPYC).", "r²SCAN+rVV10 relaxation of a capacitor in VASP, with steps from PET-MAD, 12 runs (168 to 204 atoms): 2,495 to 7,253 s each on 32 vCPUs (AMD EPYC, Intel Xeon).", "search for a defect's site with the learned potential PET-MAD (204 atoms): 163 s on 32 vCPUs (Intel Xeon).", "r²SCAN+rVV10 single point of a capacitor in VASP, with Bader charges by critic2, 2 runs (204 atoms): 1,531 to 1,691 s each on 32 vCPUs (AMD EPYC, Intel Xeon).", "PBEsol, LDA, RPBE single points of a capacitor in VASP, 2 runs (204 atoms): 1,734 to 2,003 s each on 32 vCPUs (Intel Xeon).", "PBEsol single point of a capacitor in VASP, 2 runs (204 atoms): 1,101 to 1,501 s each on 32 vCPUs (Intel Xeon).", "r²SCAN+rVV10 single point of a capacitor with spin in VASP, 2 runs (204 atoms): 2,960 to 5,837 s each on 32 vCPUs (Intel Xeon).", "TASK single point of a capacitor in VASP (204 atoms): 3,376 s on 32 vCPUs (AMD EPYC).", "r²SCAN+rVV10 band edges and Berry phase of a crystal that repeats the film's middle in VASP (12 atoms): 150 s on 32 vCPUs (AMD EPYC)."]}